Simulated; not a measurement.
{"formula": "CmMnPO", "space_group": "P4/nmm", "property": "orbital make-up of the electronic states", "method": {"name": "r²SCAN, with Löwdin's projections of the states", "program": "our DFT code", "known_error": "In our tests on 61 crystals, our DFT code and VASP agreed within 0.05 eV on a centre and 1 point on a share nine times in ten, but another choice of orbitals often changes a share by 10 to 60% of itself, and typically moves a centre by 0.1 eV, or by 0.3 for an early metal's d and 0.7 for a metal's p."}, "notes": ["Our DFT code projects the states on free atoms' orbitals, made orthogonal by Löwdin's method, and our own script averages over energy, so counts and shares are approximate.", "A shell's centre is the mean energy of the middle 80% of its filled states, over all its element's atoms, and its marks are the means around their 10% and 90% points. Its count includes its share of the bonds, so a formally empty shell has one too.", "What a shell has below the lowest energy that is counted, as in the 2s bands of N, O and F, is left out, so its count can be short.", "Energies are from the valence-band top, and states are counted down to −12 eV. A shell may have gaps between its marks, so its centre is a mean and needn't be a level. Weight in a distant band can pull a mark far out, and the centre too.", "In reality the 5f states of Cm are much changed by spin–orbit coupling and by correlation, which are left out, so their figures are only a rough guide.", "The shares of the highest filled and the lowest empty state are means over any states that are degenerate with them. Those within 0.3 eV can differ, since a flatter band nearby can outweigh that state.", "The rest of the states lies in shells that aren't named, such as most elements' outer s, or in no orbital, as between the atoms. Most metals' empty p shells aren't projected on, so their neighbours' counts and shares take in part of that weight.", "The d shell of Cm is wide enough to take in part of the neighbours' states, so its weight in the filled states can be too high.", "The remaining notes are on the crystal's structure and ground state.", "Nearly all the compounds of Cm from which the hull is built are copies of like elements' compounds, so a missing competing phase is likelier than usual.", "r²SCAN can choose the wrong magnetic order, or give one to a crystal that really has none."], "caution": "The crystal's structure or ground state is in some doubt; see the notes after the results.", "structure": {"origin_choice": 2, "cell": {"a": 3.956, "c": 8.631}, "sites": [["Cm", "2c", 0.25, 0.25, 0.3617], ["Mn", "2a", 0.75, 0.25, 0], ["P", "2c", 0.25, 0.25, 0.8378], ["O", "2b", 0.75, 0.25, 0.5]], "relaxed_in": "r²SCAN", "starting_structure": "a guess, made by putting other elements into another crystal's structure, with its cell estimated from like compounds, by learned potentials and a fit to DFT's volumes"}, "values": {"filled_shells": {"Cm 6d": {"electrons_per_atom": 1.5, "centre_eV": -4.29, "lower_mark_eV": -7.8, "upper_mark_eV": -1.9}, "Cm 5f": {"electrons_per_atom": 7.1, "centre_eV": -2.62, "lower_mark_eV": -3.9, "upper_mark_eV": -2.0}, "Mn 3d": {"electrons_per_atom": 5.6, "centre_eV": -2.96, "lower_mark_eV": -4.6, "upper_mark_eV": -0.9}, "P 3p": {"electrons_per_atom": 4.2, "centre_eV": -3.07, "lower_mark_eV": -5.1, "upper_mark_eV": -0.8}, "O 2p": {"electrons_per_atom": 4.7, "centre_eV": -4.25, "lower_mark_eV": -5.4, "upper_mark_eV": -2.1}}, "shares_within_0.3_eV_of_the_valence_band_top_percent": {"Mn 3d": 48, "P 3p": 40, "Cm 6d": 3, "O 2p": 3, "Cm 5f": 2, "the rest": 4}, "shares_within_0.3_eV_of_the_conduction_band_bottom_percent": {"Mn 3d": 69, "Cm 6d": 12, "P 3p": 3, "Cm 5f": 2, "O 2p": 2, "the rest": 13}, "shares_of_the_highest_filled_state_percent": {"Mn 3d": 48, "P 3p": 42, "Cm 6d": 3, "O 2p": 3, "Cm 5f": 1, "the rest": 3}, "shares_of_the_lowest_empty_state_percent": {"Mn 3d": 71, "Cm 6d": 11, "P 3p": 1, "the rest": 17}}, "ground_state": {"method": "r²SCAN", "program": "our DFT code", "energy_above_hull_meV_per_atom": 0, "magnetic_order": "antiferromagnetic", "kind_of_order_is_decided_in_this_method": false}, "notes_on_the_results": {"notes": ["The remaining notes are on the crystal's structure and ground state.", "Without a U, the gap in r²SCAN of a compound with moments on an open d shell can be several times too narrow.", "Its orders lie further apart than couplings of spins could put them, mostly by their fillings of the 5f orbitals, so the order is in doubt."]}, "run_times": {"this_property": ["Our DFT code, r²SCAN single point with density of states (8 atoms, 256 k-points, 1,372-point k-mesh for the density of states, spin-polarised): 91 s on 16 vCPUs (Intel Xeon)."]}}